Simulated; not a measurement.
{"subject": "Segregation of Cu to the Σ5 (001) twist boundary of Ir (fcc)", "series": ["Guests at the Σ5 (001) twist boundary of Ir (fcc), in which the guest changes", "Cu at the grain boundaries of Ir (fcc), in which the boundary changes", "Cu at the Σ5 (001) twist boundary of fcc metals, in which the host changes"], "method": "Plane-wave PAW r²SCAN, at a cutoff of 570 eV, with no spin–orbit coupling, zero-point energy or entropy. The periodic cell has 140 sites and one guest for every 0.74 nm² of the boundary, 8.6 Å from its images. Its size is fixed, and its second boundary, whose atoms are held, is 13.7 Å away. The learned potential PET-MAD proposed forms at the boundary from 35 starts. r²SCAN relaxed 12 of those forms, mostly the likeliest to be lowest. The perfect crystal, in a cell of 108 sites, was searched likewise. The starts had the guest both on sites and in holes, and an atom that it replaces goes to the perfect crystal. The boundary has more symmetry than the whole cell, so some of the forms that were relaxed may be near copies. Only the lowest of any that match is listed. A guest beside a vacancy wasn't tried, and a large one may lie lower there. Relaxations ran to 0.015 eV/Å, looser than the program's default, on 5 k-points with a Gaussian smearing of 0.25 eV. Each energy is a single point on 28 k-points, at a smearing of 0.15 eV, with a search for lower electronic states, extrapolated to no smearing. In those the program solves a few k-points and interpolates to the rest, which isn't its default, and the search's trials take a coarser mesh. The other cells' meshes are about as dense. The other methods are such single points on r²SCAN's lowest structures, scaled to their own volume of Ir: PBEsol (360 eV, lengths × 0.9959) and RPBE (360 eV, lengths × 1.011). Neighbours are an element's atoms up to 1.25 times as far as its nearest. A segregation energy is a form's energy less that of the guest's lowest form in the perfect crystal, so a negative one means that the boundary binds it. Whether the guest would dissolve or precipitate isn't tested.", "known_errors": "In our tests on 14 cases in metals, twice the area moved the lowest segregation energy by 0.04 eV on average (6% of the mean size, and at most 0.20 eV), and the change in the work of separation by 0.05 eV on average (5% of the mean size, and at most 0.39 eV). Harder searches on other potentials found a form over 0.05 eV lower, in the bulk or at the boundary, in none of 40 random cases, and on the faces in 1 of 40.", "lab_check": "This sort missed its lab check, of segregation energies in metals. Differences between guests' enthalpies in one metal were off by 0.43 eV, or 139% of their measured size. The median of three of our higher-energy boundaries stood for a polycrystal. Ours is the lowest site's energy at 0 K, while a measurement is made hot, and averages over many sites.", "clean_boundary": {"method": "r²SCAN", "crystal": "fcc", "sigma": 5, "disorientation_deg": 36.87, "energy_J_m2": 1.34, "excess_volume_A": 0.26, "work_of_separation_J_m2": 4.97, "roomiest_hole_radius_A": 2.02, "roomiest_hole_radius_in_the_bulk_A": 1.92, "repeat_in_coincidence_cells": 1, "found_by": "A search of 1,067 trials on interatomic potentials, ranked by the learned PET-MAD, varied the grains' slide, the boundary's number of atoms and its repeat, at the crystal's composition. r²SCAN relaxed the lowest candidates, and this is the lowest of those that ended soundly, or the simplest that ties with it."}, "in_the_perfect_crystal": [{"form": "in place of Ir", "r²SCAN": {"site_without_the_guest": {"neighbours": "12 Ir at a mean 2.72 Å", "Voronoi_volume_A3": 14.2}, "guest_to_neighbours_A": {"Ir": [2.71, 2.71, 2.71, 2.71, 2.71, 2.72, 2.72, 2.72, 2.72, 2.72, 2.72, 2.72]}, "guest_Voronoi_volume_A3": 14.2, "largest_move_of_the_host_A": 0.02, "guest_Bader_charge_e": 0.39}}], "at_the_boundary": [{"form": "in place of Ir, 0.9 Å from the plane (the roomiest site)", "r²SCAN": {"site_without_the_guest": {"neighbours": "12 Ir at a mean 2.80 Å", "Voronoi_volume_A3": 15.9}, "guest_to_neighbours_A": {"Ir": [2.75, 2.76, 2.76, 2.76, 2.76, 2.76, 2.76, 2.76, 2.88, 2.88, 2.88, 2.88]}, "guest_Voronoi_volume_A3": 15.9, "largest_move_of_the_host_A": 0.02, "guest_Bader_charge_e": 0.4, "segregation_energy_eV": -0.27}}, {"form": "in place of Ir, 1.2 Å from the plane", "r²SCAN": {"site_without_the_guest": {"neighbours": "10 Ir at a mean 2.68 Å", "Voronoi_volume_A3": 15.0}, "guest_to_neighbours_A": {"Ir": [2.48, 2.65, 2.66, 2.67, 2.68, 2.69, 2.69, 2.72, 2.74, 2.78]}, "guest_Voronoi_volume_A3": 14.9, "largest_move_of_the_host_A": 0.04, "guest_Bader_charge_e": 0.35, "segregation_energy_eV": -0.27}}, {"form": "in place of Ir, 3.0 Å from the plane (the tightest site)", "r²SCAN": {"site_without_the_guest": {"neighbours": "12 Ir at a mean 2.70 Å", "Voronoi_volume_A3": 13.9}, "guest_to_neighbours_A": {"Ir": [2.65, 2.65, 2.65, 2.65, 2.68, 2.68, 2.68, 2.68, 2.74, 2.74, 2.74, 2.74]}, "guest_Voronoi_volume_A3": 13.7, "largest_move_of_the_host_A": 0.06, "guest_Bader_charge_e": 0.38, "segregation_energy_eV": -0.26}}], "lowest_form": {"segregation_energy_eV": {"r²SCAN": -0.27, "PBEsol": -0.26, "RPBE": -0.3}, "agreement": "The methods agree on the sign. In r²SCAN, PBEsol and RPBE the boundary binds the guest. They span 0.04 eV, or 13% of the largest."}, "cohesion": {"method": "The cell is parted at the weakest cut that was found for the clean boundary (others may be as weak) by 13 Å of vacuum, with a dipole correction, and relaxed. The change in the work of separation is the guest's energy on the faces less that in its lowest form at the boundary (Rice and Wang's measure), so a positive one strengthens it and a negative one embrittles it. This is ideal brittle parting, with no plasticity, and it matters only as far as the guest gathers there. r²SCAN relaxed 3 of the potential's forms on the faces.", "lab_check": "This sort passed its lab check, of the sign of a guest's effect on cohesion in metals. Most of those measurements are loose, and the size of the change is unchecked.", "with_the_guest_in_its_lowest_form_on_or_just_under_either_face": {"form": "added, 1.6 Å beyond the outermost plane of a face", "r²SCAN": {"guest_to_neighbours_A": {"Ir": [2.53, 2.53, 2.53, 2.53]}, "largest_move_of_the_host_A": 0.04, "guest_Bader_charge_e": 0.27, "change_in_work_function_eV": -0.43, "segregation_energy_eV": -0.76}, "change_in_work_of_separation_eV_per_guest": {"r²SCAN": -0.49, "PBEsol": -0.53, "RPBE": -0.51}, "at_this_coverage": {"r²SCAN": {"J_m2": -0.11, "percent_of_the_clean_work": -2.1}}, "agreement": "The methods agree on the sign. In r²SCAN, PBEsol and RPBE it lowers the work of separation of the boundary. They span 0.04 eV, or 8% of the largest."}, "with_the_guest_left_where_that_cut_finds_it": {"form": "in place of Ir, in the outermost plane of a face", "r²SCAN": {"site_without_the_guest": {"neighbours": "8 Ir at a mean 2.68 Å"}, "guest_to_neighbours_A": {"Ir": [2.66, 2.66, 2.66, 2.67, 2.74, 2.74, 2.74, 2.74]}, "largest_move_of_the_host_A": 0.02, "guest_Bader_charge_e": 0.3, "change_in_work_function_eV": -0.11, "segregation_energy_eV": -0.68}, "change_in_work_of_separation_eV_per_guest": {"r²SCAN": -0.41, "PBEsol": -0.46, "RPBE": -0.39}, "at_this_coverage": {"r²SCAN": {"J_m2": -0.09, "percent_of_the_clean_work": -1.8}}, "agreement": "The methods agree on the sign. In r²SCAN, PBEsol and RPBE it lowers the work of this parting, which isn't the easiest. They span 0.07 eV, or 15% of the largest."}}, "structure": {"about": "The lowest form at the boundary, relaxed in r²SCAN, in Å, from the guest outwards. The boundary is normal to z.", "cell": [[6.079, 6.079, 0.0], [-6.079, 6.079, 0.0], [-1.223, -2.433, 27.438]], "atoms": "Cu 0.00 0.00 0.00; Ir 1.80 0.60 1.99; Ir 1.22 -2.45 -0.33; Ir -1.22 2.45 -0.33; Ir 0.59 -1.81 2.00; Ir -2.45 -1.22 -0.33; Ir 2.46 1.22 -0.32; Ir -1.82 -0.60 1.99; Ir -0.61 1.81 2.00; Ir 0.61 1.81 -2.16; Ir 1.80 -0.61 -2.16; Ir -0.61 -1.80 -2.16; Ir -1.81 0.61 -2.16; Ir -3.62 1.23 -0.34; Ir 3.63 -1.23 -0.34; Ir -1.23 -3.63 -0.34; Ir 1.23 3.63 -0.34; Ir -0.01 0.00 3.86; Ir 0.00 0.00 -4.10; Ir 3.03 -3.04 1.70; Ir -3.05 -3.04 1.70; Ir 2.42 -1.23 3.82; Ir 1.22 2.43 3.82; Ir -1.24 -2.43 3.82; Ir -2.44 1.23 3.82; Ir 4.27 -0.60 1.99; Ir 0.59 4.27 2.00; Ir -0.61 -4.27 2.00; Ir -4.28 0.60 1.99; Ir 0.61 -4.26 -2.17; Ir 4.26 0.61 -2.17; Ir -4.27 -0.61 -2.17; Ir -0.61 4.27 -2.17; Ir 3.04 3.04 -2.20; Ir -3.04 3.04 -2.21; Ir 2.43 1.20 -4.10; Ir 1.20 -2.43 -4.10; Ir -1.20 2.43 -4.10; Ir -2.43 -1.20 -4.10; Ir 3.63 1.22 3.83; Ir 1.22 -3.65 3.82; Ir -1.23 3.65 3.82; Ir -3.65 -1.22 3.83; Ir 3.65 -1.21 -4.10; Ir -3.65 1.21 -4.10; Ir -1.21 -3.65 -4.10; Ir 1.21 3.65 -4.10; Ir 0.60 -1.83 5.76; Ir 0.00 6.08 -0.05; Ir -0.61 1.83 5.76; Ir -1.84 -0.60 5.76; Ir 1.83 0.60 5.77; Ir -0.62 -1.82 -6.02; Ir 1.82 -0.62 -6.02; Ir 0.62 1.82 -6.02; Ir -1.82 0.62 -6.03; Ir 4.24 -0.61 5.76; Ir 0.60 4.25 5.76; Ir -0.62 -4.25 5.76; Ir 3.03 -3.04 5.76; Ir -3.05 -3.04 5.76; Ir -4.26 0.61 5.77; Ir -0.01 -6.08 3.87; Ir 0.00 6.08 -4.11; Ir 3.04 3.04 -6.03; Ir -3.04 3.04 -6.03; Ir 0.63 -4.26 -6.03; Ir 4.26 0.63 -6.03; Ir -0.63 4.26 -6.02; Ir -4.26 -0.63 -6.02; Ir -0.01 -0.01 7.69; Ir 0.00 0.00 -7.95; Ir -1.22 -2.42 7.68; Ir 1.20 2.42 7.69; Ir 2.43 -1.22 7.69; Ir -2.43 1.23 7.69; Ir 1.20 -2.43 -7.95; Ir 2.43 1.21 -7.95; Ir -1.21 2.44 -7.95; Ir -2.44 -1.21 -7.95; Ir -1.22 3.65 7.68; Ir 3.65 1.22 7.69; Ir 1.20 -3.65 7.69; Ir -3.65 -1.21 7.69; Ir 3.64 -1.20 -7.95; Ir -1.20 -3.64 -7.95; Ir -3.65 1.20 -7.95; Ir 1.20 3.65 -7.95; Ir -0.62 1.81 9.61; Ir -1.83 -0.60 9.61; Ir 0.61 -1.83 9.61; Ir 1.82 0.61 9.62; Ir -0.01 -6.09 7.69; Ir 0.00 6.08 -7.95; Ir 1.81 -0.60 -9.89; Ir -0.61 -1.81 -9.89; Ir -1.81 0.61 -9.89; Ir 0.60 1.81 -9.89; Ir 3.02 -3.04 9.61; Ir 4.25 -0.60 9.61; Ir -3.06 -3.04 9.61; Ir -0.62 -4.27 9.61; Ir -4.26 0.61 9.62; Ir 3.04 3.04 -9.85; Ir -3.04 3.04 -9.85; Ir 4.27 0.61 -9.89; Ir -0.61 4.27 -9.89; Ir 0.60 -4.27 -9.89; Ir -5.47 -1.83 9.61; Ir 1.81 5.47 -9.89; Ir 0.01 0.00 11.55; Ir -1.22 -2.43 11.51; Ir 2.43 -1.21 11.55; Ir 1.21 2.42 11.55; Ir -2.45 1.21 11.55; Ir 0.00 0.00 -12.03; Ir 1.23 -2.44 -11.72; Ir -1.23 2.45 -11.72; Ir -2.45 -1.23 -11.72; Ir 2.44 1.23 -11.72; Ir -1.22 3.65 11.51; Ir -3.65 -1.21 11.55; Ir 1.21 -3.66 11.55; Ir 3.63 -1.23 -11.72; Ir 1.23 3.64 -11.72; Ir -3.64 1.23 -11.72; Ir -2.45 -4.86 11.55; Ir 4.85 2.45 -11.72; Ir 0.01 -6.08 11.55; Ir 0.00 6.08 -12.03; Ir -1.82 -0.62 13.38; Ir 0.58 -1.84 13.38; Ir -0.62 1.84 13.38; Ir 1.82 0.61 13.68; Ir -0.62 -4.24 13.38; Ir -3.03 -3.03 13.38; Ir 4.26 -0.62 13.38; Ir 3.05 -3.03 13.38; Ir -4.26 0.61 13.68; Ir -5.50 -1.84 13.38"}, "run_times": ["relaxations with the learned potential PET-MAD, which propose the guest's sites, 3 runs (108 to 140 atoms): 126 to 158 s each on 16 vCPUs (AMD EPYC, Intel Xeon).", "r²SCAN relaxation, 3 runs (108 to 109 atoms): 135 to 273 s each on 8 vCPUs (AMD EPYC).", "r²SCAN single point, with a search for lower electronic states, in the DFT code (108 atoms): 302 s on 16 vCPUs (AMD EPYC).", "r²SCAN single point, with a search for lower electronic states, in the DFT code, 3 runs (108 to 140 atoms): 42 to 82 s each on one H200.", "PBEsol stresses of the perfect crystal, for its lattice, in the DFT code (1 atoms): 5 s on 16 vCPUs (AMD EPYC).", "PBEsol single point, with a search for lower electronic states, in the DFT code, 2 runs (108 atoms): 196 to 259 s each on 8 vCPUs (AMD EPYC).", "RPBE stresses of the perfect crystal, for its lattice, in the DFT code (1 atoms): 5 s on 16 vCPUs (AMD EPYC).", "RPBE single point, with a search for lower electronic states, in the DFT code, 2 runs (108 atoms): 175 to 384 s each on 8 vCPUs (AMD EPYC).", "r²SCAN relaxation, 2 runs (140 atoms): 12 to 15 s each on one H200.", "r²SCAN relaxation, 13 runs (140 atoms): 292 to 877 s each on 16 vCPUs (AMD EPYC, Intel Xeon).", "r²SCAN single point, with a search for lower electronic states, in the DFT code, 8 runs (140 to 141 atoms): 62 to 117 s each on one H100.", "PBEsol single point, with a search for lower electronic states, in the DFT code, 5 runs (140 to 141 atoms): 24 to 37 s each on one H100.", "RPBE single point, with a search for lower electronic states, in the DFT code, 5 runs (140 to 141 atoms): 30 to 39 s each on one H100.", "r²SCAN relaxation, 4 runs (140 to 141 atoms): 17 to 20 s each on one H100."]}